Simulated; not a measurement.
{"series": "Local modes of C_O(-2) across hosts", "what_changes": "the host", "about": "These values are gathered from the members' own records, and the series may have further members that aren't given here. A pair of members is compared in the methods that have both. The methods disagree on it if two put it in opposite orders, each by more than any stated margin, and it's otherwise too close to tell if one is within that margin. Signs are counted likewise. A percentage is null where the mean size is within the margin. Agreement between methods doesn't show that they're right.", "quantities": [{"quantity": "the harmonic wavenumber of the highest local vibrational mode of the defect's light atoms and their neighbours, in cm⁻¹", "methods_and_checks": ["Plane-wave PAW DFT in VASP, by finite displacements, in cells of 64 to 224 sites. Each method relaxes the defect itself, on one fixed lattice. A mode counts as local only outside the host's phonon bands, so a defect with none may still vibrate faster than one whose mode lies in a gap between them. Another method's value is for the mode that is highest in r²SCAN, though it may not be that method's own highest. It's r²SCAN's value times their ratio, which may be from a smaller cell or fewer k-points. A small v is a vacancy. For modes of heavier atoms, r²SCAN passed a check against 45 measured lines in semiconductors, with none in an oxide. It found no mode for one. Its harmonic values of the rest were 2.0% off on average and 9% at worst, and its changes between defects in one host were 8% off, with the right sign in 269 of the 270 that were over 3%. HSE06 was about 2% off, and PBEsol and RPBE 3 to 4% too low."], "members": [{"member": "Hf₀.₅Zr₀.₅O₂ in hafnia's polar orthorhombic form, with Hf and Zr in alternate (001) planes", "note": "In r²SCAN it lies 8% above the host's phonon bands. The light atom with the largest share is C (80%), which is nearest to Hf at 2.09 Å and Zr at 2.10 Å.", "r²SCAN": 848.0, "HSE06": 849.0, "PBEsol": 823.0, "RPBE": 842.0}, {"member": "monoclinic HfO₂", "note": "In r²SCAN it lies 5% above the host's phonon bands, but so near them that the longest longitudinal optical waves, which the cell lacks, may reach it. The light atom with the largest share is C (78%), which is nearest to Hf at 2.09 Å and Hf at 2.11 Å.", "r²SCAN": 864.0, "HSE06": 863.0, "PBEsol": 841.0, "RPBE": 863.0}, {"member": "monoclinic ZrO₂", "note": "In r²SCAN it lies 3% above the host's phonon bands, but so near them that the longest longitudinal optical waves, which the cell lacks, may reach it. The light atom with the largest share is C (72%), which is nearest to Zr at 2.11 Å and Zr at 2.12 Å.", "r²SCAN": 828.0, "HSE06": 829.0, "PBEsol": 801.0, "RPBE": 820.0}, {"member": "polar orthorhombic HfO₂", "note": "In r²SCAN it lies 11% above the host's phonon bands. The light atom with the largest share is C (82%), which is nearest to Hf at 2.07 Å and Hf at 2.10 Å.", "r²SCAN": 869.0, "HSE06": 870.0, "PBEsol": 847.0, "RPBE": 868.0}, {"member": "rock-salt MgO", "note": "In r²SCAN it lies 12% above the host's phonon bands. The light atom with the largest share is C (78%), which is nearest to Mg at 2.06 Å and Mg at 2.06 Å.", "r²SCAN": 787.0, "HSE06": 785.0, "PBEsol": 767.0, "RPBE": 781.0}, {"member": "α-Al₂O₃", "note": "In r²SCAN it lies 16% above the host's phonon bands. The light atom with the largest share is C (81%), which is nearest to Al at 1.87 Å and Al at 1.89 Å.", "r²SCAN": 1016.0, "HSE06": 1012.0, "PBEsol": 998.0, "RPBE": 1009.0}, {"member": "α-quartz SiO₂", "note": "In r²SCAN it lies in the gap between the host's phonon bands, from 861 to 1062 cm⁻¹. The light atom with the largest share is C (49%), which is nearest to Si at 1.75 Å and Si at 1.76 Å.", "r²SCAN": 1013.0, "HSE06": 1024.0, "PBEsol": 995.0}, {"member": "β-Ga₂O₃", "note": "In r²SCAN it lies 14% above the host's phonon bands. The light atom with the largest share is C (88%), which is nearest to Ga at 1.86 Å and Ga at 1.92 Å.", "r²SCAN": 926.0, "HSE06": 922.0, "PBEsol": 900.0, "RPBE": 925.0}], "agreement": {"margin": 10.0, "all methods": {"on_each_member's_sign": {"agree": 8, "disagree": 0}, "on_each_pair's_order": {"agree": 26, "disagree": 0, "too_close_to_tell": 2}}, "HSE06 against r²SCAN": {"on_each_member's_sign": {"agree": 8, "disagree": 0}, "on_each_pair's_order": {"agree": 26, "disagree": 0, "too_close_to_tell": 2}, "mean_difference": 0.375, "mean_absolute_difference_as_percent_of_the_mean_size": 0.3, "mean_absolute_difference_in_changes_between_members_as_percent_of_their_mean_size": 5.1}, "PBEsol against r²SCAN": {"on_each_member's_sign": {"agree": 8, "disagree": 0}, "on_each_pair's_order": {"agree": 26, "disagree": 0, "too_close_to_tell": 2}, "mean_difference": -22.4, "mean_absolute_difference_as_percent_of_the_mean_size": 2.5, "mean_absolute_difference_in_changes_between_members_as_percent_of_their_mean_size": 4.3}, "RPBE against r²SCAN": {"on_each_member's_sign": {"agree": 7, "disagree": 0}, "on_each_pair's_order": {"agree": 20, "disagree": 0, "too_close_to_tell": 1}, "mean_difference": -4.29, "mean_absolute_difference_as_percent_of_the_mean_size": 0.5, "mean_absolute_difference_in_changes_between_members_as_percent_of_their_mean_size": 4.2}}}]}